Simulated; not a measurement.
{"material": "R-3m PtCoO₂(0001) on P-3m1 Er₂O₂Se(0001)", "family": "metals on semiconductors and insulators", "design": {"substrate": "Er2O2Se", "film": "PtCoO2", "fit": 1}, "method": "One abrupt interface between two stoichiometric slabs in vacuum, at 0 K, with the film strained to the substrate. Each crystal was relaxed beforehand in r²SCAN+rVV10 in VASP. The learned potential PET-MAD ranked its faces and endings, and with D3 chose the arrangement, and but for a ferromagnet set the film's thinning and inner displacements and each slab's far face, which DFT holds as they are. r²SCAN+rVV10 in our DFT code (PAW, 480 eV, dipole correction) relaxed up to 6 Å on each side of the interface, and the same atoms of each slab alone, for up to three pairs of endings. The values are those of the pair with the highest work of separation less what its two cuts cost in the potential. Band edges are those of the unstrained bulk crystals in HSE06, plus any spin–orbit shift from r²SCAN in VASP, lined up by the atoms' potentials in each slab's middle, and followed to the interface along any field there.", "check_against_measurements": {"summary": "The barriers were compared with published measurements on 249 pairs, whatever face was measured and with a pair's two barriers related by its measured gap, and were 0.45 eV off for electrons and 0.53 for holes (root mean square), with the largest misses on wide gaps. Their differences between two substrates under one metal beat predicting none, though for electrons only narrowly without the gaps of over 5 eV, but those between two metals on one substrate didn't: they were 0.44 eV off against 0.38, though 70% of those measured at 0.2 eV or more had the right sign. The works were compared with those of 62 pairs, mostly from liquid drops on ceramics or glass and then raised by 28% (the median by which the solid metals' calculated surface energies exceed their liquids' measured surface tensions), and were 0.76 J/m² too high on average, most of all on nitrides, SiC and diamond, and their differences were worse than predicting none (1.04 against 0.54 J/m²). The dipole is unchecked. Where two metals' barriers were calculated to differ by 0.65 eV or more, the measured difference was typically a third of that, so a ranking of metals is the calculation's, and may not hold in real contacts. The 25 electron barriers that were calculated at 0.6 eV or less, with 1.5 eV or more for holes, were 0.5 eV too low on average. About a fifth of the library was added after this comparison: most of its magnets, ordered alloys and semimetals, every crystal of over 24 atoms, and those with Pr, Nd or a noble gas. Eleven electron barriers with those metals, seven of them Cr's, were then 0.77 eV off, or 0.43 without Cr on BN, which was 2.2 eV too low. Three more were stopped unfinished.", "properties": {"electron barrier": {"bar": "missed, with an error in a change of substrate of 0.63 eV, against a bar of 0.40 and 1.31 for predicting no change", "least_change_taken_as_resolved": "0.65 eV"}, "hole barrier": {"bar": "missed, with an error in a change of substrate of 0.80 eV, against a bar of 0.40 and 1.71 for predicting no change", "least_change_taken_as_resolved": "0.8 eV"}}, "failed": {"a barrier's change between two metals on one substrate": "an error of 0.44 eV, against a bar of 0.40 and 0.38 for predicting no change", "work of separation": "an error in a change of 1.04 J/m², against a bar of 0.45 and 0.54 for predicting no change"}}, "known_limit": "Against measurements of liquid metals on crystals with a gap, this method's works of separation did worse than predicting no change. They are those of ideal, clean faces, and can be many times the measured ones, above all on diamond, SiC and nitrides. Where our DFT code holds a lanthanide's 4f shell in the core, it uses pslibrary's PAW files with an added f projector. That projector was set by agreement with VASP, so a repeat in VASP isn't wholly independent. Where a line on other endings gives only their values, their warnings weren't printed. Such an ending may have a field, charge in its bands, next to no gap or rearranged atoms, as about half of those in a test of junctions did.", "warnings": ["The 4f electrons of Er are held in the core, as for a trivalent atom.", "Nothing tests whether the two crystals would react, or whether this interface could be grown. Other faces, endings or oxygen contents can give very different values."], "substrate": {"formula": "Er2O2Se", "space_group": "P-3m1", "lattice_lengths_A": [3.767, 3.767, 6.712], "face": "(0001)", "cells_in_the_ending": 1, "outer_planes_before_relaxing": "O, Er at 0.6 Å, Se at 2.5 Å", "hse06_gap_eV": 2.97, "spin_orbit_coupling_included": true, "bare_ionisation_energy_eV": 4.83, "bare_electron_affinity_eV": 1.86}, "film": {"formula": "PtCoO2", "space_group": "R-3m", "lattice_lengths_A": [2.815, 2.815, 17.819], "face": "(0001)", "cells_in_the_ending": 1, "outer_planes_before_relaxing": "Pt, O at 2.0 Å, Co at 3.0 Å", "bare_work_function_eV": 5.16}, "fit": "7 cells of PtCoO₂(0001) on 4 of Er₂O₂Se(0001), with [5-4-10] along [11-20], in 49.2 Å² and 116 atoms; the film is strained by +1.1% and +1.1% in the plane and −0.2% along its normal", "values": {"electron_barrier_eV": 2.24, "hole_barrier_eV": 0.73, "work_of_separation_J_per_m2": 2.68, "shortest_distance_across_A": 2.06, "interface_dipole_eV": 1.07}, "standard_errors": {}, "definitions": {"electron_barrier_eV": "The substrate's conduction edge less the Fermi level.", "hole_barrier_eV": "The Fermi level less the substrate's valence edge.", "work_of_separation_J_per_m2": "The energy to part the interface into two relaxed slabs, with the film still strained.", "shortest_distance_across_A": "The shortest distance between an atom of the substrate and one of the film.", "interface_dipole_eV": "How far joining raises the film's levels against the substrate's, from where a common vacuum level puts them."}, "search": ["the learned potential PET-MAD, with D3's dispersion, relaxed 32 placings of 2 pairs of endings, and has a work of separation of 2.41 J/m² for this one", "Er₂O₂Se ends, before relaxing and in one cell of its face, in O, Er at 0.6 Å, Se at 2.5 Å", "PtCoO₂ ends, before relaxing and in one cell of its face, in Pt, O at 2.0 Å, Co at 3.0 Å", "the potential has no spin, and was given Y in place of Er"], "other_endings": ["in the same DFT with PtCoO₂ ending in O, Co at 1.0 Å, O at 1.9 Å, which ranks 1.28 J/m² behind: electron barrier 2.94 eV, hole barrier 0.04 eV, dipole +3.09 eV and work of separation 1.44 J/m²"], "bonding": "shortest distance across 2.06 Å (Pt–O, the film's atom first); contacts within 1.17 times their covalent radii and 0.7 Å of both atoms' shortest: Pt–O 8.1 per nm² at 2.06–2.09 Å, Pt–Er 8.1 per nm² at 2.60–3.15 Å", "structure": {"cell_A": [[7.534, 0.0, 0.0], [-3.767, 6.525, 0.0], [0.0, 0.0, 44.8]], "symbols": "O Er Se Er O O Er Se Er O O Er Se Er O O Er Se Er O O Er Se Er O O Er Se Er O O Er Se Er O O Er Se Er O O Er Se Er O O Er Se Er O O Er Se Er O O Er Se Er O O Co O Pt O Co O Pt O Co O Pt O Co O Pt O Co O Pt O Co O Pt O Co O Pt O Co O Pt O Co O Pt O Co O Pt O Co O Pt O Co O Pt O Co O Pt O Co O Pt", "substrate_atoms": 60, "positions_from_the_learned_potential_A": [[0.0, 2.17, 7.13], [1.88, 1.09, 7.72], [-0.0, 0.0, 9.72], [-0.0, 2.17, 11.72], [1.88, 1.09, 12.31], [-0.0, 2.17, 14.0], [1.88, 1.09, 14.55], [0.0, 0.0, 16.51], [-0.0, 2.17, 18.47], [1.88, 1.09, 19.03], [-0.0, 2.17, 20.71], [1.88, 1.09, 21.29], [0.04, 0.02, 23.24], [-0.1, 2.18, 25.29], [1.65, 1.07, 25.87], [-1.88, 5.44, 7.13], [-0.0, 4.35, 7.72], [-1.88, 3.26, 9.72], [-1.89, 5.44, 11.72], [-0.0, 4.35, 12.31], [-1.88, 5.44, 14.0], [-0.0, 4.35, 14.55], [-1.88, 3.26, 16.51], [-1.88, 5.44, 18.47], [-0.0, 4.35, 19.03], [-1.88, 5.44, 20.71], [-0.0, 4.35, 21.3], [5.63, 3.29, 23.34], [-1.77, 5.4, 25.46], [0.34, 4.25, 25.86], [3.77, 2.17, 7.13], [5.65, 1.09, 7.72], [3.77, 0.0, 9.72], [3.76, 2.17, 11.72], [5.65, 1.09, 12.31], [3.77, 2.17, 14.0], [5.65, 1.09, 14.55], [3.77, 0.0, 16.51], [3.77, 2.17, 18.47], [5.65, 1.09, 19.03], [3.77, 2.17, 20.71], [5.65, 1.09, 21.3], [-0.04, 6.52, 23.32], [3.72, 2.18, 25.32], [5.62, 0.99, 25.83], [1.88, 5.44, 7.13], [3.77, 4.35, 7.72], [1.88, 3.26, 9.72], [1.88, 5.44, 11.72], [3.77, 4.35, 12.31], [1.88, 5.44, 14.0], [3.77, 4.35, 14.55], [1.88, 3.26, 16.51], [1.88, 5.44, 18.47], [3.77, 4.35, 19.03], [1.88, 5.44, 20.71], [3.76, 4.36, 21.3], [1.89, 3.23, 23.26], [1.97, 5.45, 25.15], [3.79, 4.49, 25.84], [7.19, 0.05, 37.67], [3.96, 5.02, 36.81], [4.5, 3.47, 35.83], [4.5, 3.47, 33.86], [4.49, 3.48, 31.86], [7.19, 0.06, 30.86], [3.94, 5.03, 29.9], [3.81, 4.92, 27.86], [5.04, 1.92, 37.67], [5.58, 0.36, 36.81], [2.35, 5.33, 35.83], [2.35, 5.33, 33.86], [2.35, 5.35, 31.83], [5.05, 1.92, 30.93], [5.59, 0.39, 29.9], [5.68, 0.59, 27.86], [0.74, 5.64, 37.67], [1.27, 4.09, 36.81], [1.81, 2.54, 35.83], [1.81, 2.54, 33.86], [1.8, 2.55, 31.86], [0.73, 5.64, 30.89], [1.26, 4.08, 29.89], [1.02, 4.08, 27.86], [2.89, 3.78, 37.67], [3.43, 2.23, 36.81], [3.97, 0.67, 35.83], [3.96, 0.67, 33.86], [3.97, 0.66, 31.87], [2.88, 3.79, 30.9], [3.42, 2.22, 30.08], [3.5, 2.27, 27.98], [2.35, 0.98, 37.67], [-0.88, 5.96, 36.81], [-0.34, 4.4, 35.83], [-0.34, 4.4, 33.86], [-0.34, 4.4, 31.85], [2.34, 0.98, 30.94], [-0.89, 5.96, 30.04], [-0.65, 6.1, 27.95], [-1.95, 4.71, 37.67], [-1.42, 3.16, 36.81], [-0.88, 1.61, 35.83], [-0.88, 1.61, 33.86], [-0.86, 1.6, 31.84], [-1.97, 4.71, 30.91], [-1.43, 3.16, 30.01], [-1.56, 3.33, 27.87], [0.2, 2.85, 37.67], [0.74, 1.29, 36.81], [-2.49, 6.27, 35.83], [-2.5, 6.27, 33.86], [-2.52, 6.26, 31.85], [0.19, 2.85, 30.88], [0.75, 1.29, 29.9], [1.03, 1.2, 27.88]], "relaxed_positions_A": [[0.0, 2.17, 7.13], [1.88, 1.09, 7.72], [-0.0, 0.0, 9.72], [-0.0, 2.17, 11.72], [1.88, 1.09, 12.31], [0.0, 2.17, 14.0], [1.88, 1.09, 14.55], [0.0, 0.0, 16.51], [0.0, 2.17, 18.47], [1.88, 1.09, 19.03], [0.0, 2.17, 20.71], [1.88, 1.09, 21.26], [0.04, 0.02, 23.19], [-0.12, 2.19, 25.21], [1.61, 1.06, 25.79], [-1.88, 5.44, 7.13], [-0.0, 4.35, 7.72], [-1.88, 3.26, 9.72], [-1.89, 5.44, 11.72], [0.0, 4.35, 12.31], [-1.88, 5.44, 14.0], [0.0, 4.35, 14.55], [-1.88, 3.26, 16.51], [-1.88, 5.44, 18.47], [0.0, 4.35, 19.03], [-1.88, 5.44, 20.71], [0.0, 4.35, 21.27], [5.63, 3.29, 23.28], [-1.77, 5.39, 25.37], [0.43, 4.21, 25.79], [3.77, 2.17, 7.13], [5.65, 1.09, 7.72], [3.77, 0.0, 9.72], [3.76, 2.17, 11.72], [5.65, 1.09, 12.31], [3.77, 2.17, 14.0], [5.65, 1.09, 14.55], [3.77, 0.0, 16.51], [3.77, 2.17, 18.47], [5.65, 1.09, 19.03], [3.77, 2.17, 20.71], [5.66, 1.09, 21.28], [-0.03, 6.52, 23.27], [3.73, 2.19, 25.23], [5.61, 0.96, 25.74], [1.88, 5.44, 7.13], [3.77, 4.35, 7.72], [1.88, 3.26, 9.72], [1.88, 5.44, 11.72], [3.77, 4.35, 12.31], [1.88, 5.44, 14.0], [3.77, 4.35, 14.55], [1.88, 3.26, 16.51], [1.88, 5.44, 18.47], [3.77, 4.35, 19.03], [1.88, 5.44, 20.71], [3.76, 4.36, 21.27], [1.89, 3.23, 23.21], [1.98, 5.45, 25.05], [3.8, 4.52, 25.75], [7.19, 0.05, 37.59], [3.96, 5.03, 36.73], [4.5, 3.47, 35.75], [4.49, 3.47, 33.78], [4.48, 3.48, 31.79], [7.18, 0.06, 30.78], [3.94, 5.02, 29.81], [3.85, 4.92, 27.78], [5.04, 1.92, 37.59], [5.57, 0.36, 36.73], [2.35, 5.34, 35.75], [2.34, 5.34, 33.78], [2.34, 5.36, 31.76], [5.03, 1.92, 30.85], [5.58, 0.39, 29.8], [5.65, 0.59, 27.77], [0.73, 5.65, 37.59], [1.27, 4.09, 36.73], [1.81, 2.54, 35.75], [1.8, 2.54, 33.78], [1.79, 2.55, 31.78], [0.72, 5.65, 30.8], [1.26, 4.08, 29.81], [1.04, 4.08, 27.78], [2.88, 3.78, 37.59], [3.42, 2.23, 36.73], [3.96, 0.68, 35.75], [3.96, 0.68, 33.78], [3.96, 0.66, 31.79], [2.87, 3.78, 30.83], [3.41, 2.22, 29.99], [3.5, 2.26, 27.82], [2.35, 0.99, 37.59], [-0.88, 5.96, 36.73], [-0.34, 4.4, 35.75], [-0.35, 4.4, 33.78], [-0.34, 4.4, 31.78], [2.34, 0.98, 30.86], [-0.91, 5.95, 29.95], [-0.69, 6.06, 27.81], [-1.96, 4.71, 37.59], [-1.42, 3.16, 36.73], [-0.88, 1.61, 35.75], [-0.89, 1.61, 33.78], [-0.87, 1.6, 31.77], [-1.97, 4.71, 30.84], [-1.44, 3.17, 29.92], [-1.53, 3.3, 27.71], [0.19, 2.85, 37.59], [0.73, 1.3, 36.73], [-2.5, 6.27, 35.75], [-2.5, 6.27, 33.78], [-2.54, 6.26, 31.78], [0.18, 2.85, 30.81], [0.74, 1.3, 29.81], [1.01, 1.21, 27.79]], "largest_force_eV_per_A": 0.055}, "run_times": ["structure search with the learned potential PET-MAD and D3 (116 atoms): 188 s on 16 vCPUs (AMD EPYC).", "r²SCAN+rVV10 potentials and edges of a bulk crystal in our DFT code (5 atoms): 4 s on 16 vCPUs (AMD EPYC).", "HSE06 band edges of a bulk crystal in our DFT code (5 atoms): 28 s on 16 vCPUs (AMD EPYC).", "r²SCAN+rVV10 relaxation of a slab in our DFT code, 5 runs (56 to 116 atoms): 84 to 612 s each on 16 vCPUs (AMD EPYC, Intel Xeon).", "r²SCAN+rVV10 single point of a slab in our DFT code, 5 runs (56 to 116 atoms): 75 to 454 s each on 16 vCPUs (AMD EPYC)."]}